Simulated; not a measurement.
{"title": "Pd dissolved in ordered Ta₄N₃", "series": ["Guests in ordered Ta₄N₃, between the sites", "Guests in ordered Ta₄N₃, on the N site", "Guests in ordered Ta₄N₃, on the Ta site", "Pd in conducting nitrides, between the sites", "Pd in conducting nitrides, on a metal's site", "Pd in conducting nitrides, on a non-metal's site"], "method": "Plane-wave PAW DFT in our DFT code, in a neutral periodic cell of the ideal crystal, of fixed size, at 0 K, with no zero-point energy or spin–orbit coupling. The learned potential PET-MAD-S 1.6 proposed starting structures, and gives none of the values. r²SCAN relaxed them with quicker settings: a 2×2×2 k-mesh, a smearing of 0.2 eV, coarser grids, larger cores for a host's late metals, and plane waves that fade out around 390 eV. r²SCAN's energies are single points at those structures, on a 6×6×6 mesh (interpolated from a coarser one) with that cutoff at 510 eV and a search for lower electronic and magnetic states, and are extrapolated from a smearing of 0.1 eV to none. PBEsol, RPBE and optB86b-vdW gave single points on the coarse mesh, with spin only where r²SCAN has moments and with those structures stretched to each one's own lattice, and take r²SCAN's correction for the mesh. Tantalum has 13 valence electrons.", "definitions": "A solution energy is that of putting one guest atom in the crystal, and is positive where that costs energy. The guest comes from face-centred cubic Pd. A removed host atom joins its own pure element (body-centred cubic Ta; N₂ gas), so energies for different sites aren't for one equilibrium. A relaxation volume is by how much the defect would swell the crystal at a fixed shape (which the bulk modulus also assumes), from the cell's pressure. The strain energy is roughly what that swelling would take off the solution energy, and hasn't been taken off.", "known_errors": "These solution energies haven't been checked against measurements. In tests, a final mesh 1.6 times as dense moved 9 solution energies by 0.03 eV on average (0.9% of their size, and 0.06 eV at most). Cells of twice the size moved 15 solution energies by 0.05 eV on average (1.4% of their size, and 0.19 eV at most). VASP in our DFT code's place moved 9 solution energies by 0.01 eV on average (0.3% of their size, and 0.03 eV at most).", "host": {"name": "ordered Ta₄N₃", "structure": "Nb₄N₃ type, which is rock salt with ordered vacancies on a quarter of the nitrogen sites", "space_group": "I4/mmm (139)", "r²SCAN lattice constants, Å": [4.381, 4.381, 8.578], "r²SCAN bulk modulus, GPa": 324, "supercell": "112 sites, at least 12.26 Å from their images", "formation energy, eV per atom": {"r²SCAN": -1.06, "PBEsol": -1.1, "RPBE": -0.75, "optB86b-vdW": -1.09}, "r²SCAN mean Bader charges, e": {"Ta": 1.41, "N": -1.89}}, "sites": {"on the Ta site": {"solution energy, eV": {"against pure Ta": {"r²SCAN": 1.64, "PBEsol": 2.13, "RPBE": 1.57, "optB86b-vdW": 1.9}}, "agreement": "r²SCAN, PBEsol, RPBE and optB86b-vdW put it from 1.57 to 2.13 eV, a spread of 34% of r²SCAN's value.", "in r²SCAN": {"guest's nearest atoms' distances, Å": {"N": [2.44, 2.44, 2.44, 2.44, 3.16], "Ta": [2.63, 2.63, 2.63, 2.63]}, "guest's Bader charge, e": -0.38, "guest's Bader volume, Å³": 15.6, "guest's moment, μB": 0.0, "relaxation volume, Å³": 2.8, "those distances in the perfect crystal, Å": {"N": [2.2, 2.2, 2.2, 2.2, 2.3]}, "guest's distance from the site, Å": 0.74, "largest move of a host atom, Å": 0.13, "strain energy of the fixed cell, eV": 0.01, "atoms around the guest (x y z from it, Å)": "N 0.00 -2.26 0.92; N 0.00 2.26 0.92; N 2.26 0.00 0.92; N -2.26 0.00 0.92; Ta 0.00 2.32 -1.25; Ta -2.32 0.00 -1.25; Ta 2.32 0.00 -1.25; Ta 0.00 -2.32 -1.25; N 0.00 0.00 3.16; Ta 0.00 0.00 -3.20; Ta -2.16 -2.16 1.04; Ta 2.16 -2.16 1.04; Ta -2.16 2.16 1.04; Ta 2.16 2.16 1.04; N -2.19 2.19 -1.24; N -2.19 -2.19 -1.25; N 2.19 2.19 -1.24; N 2.19 -2.19 -1.25", "each Wyckoff site's energy over the lowest, with the quicker settings, eV": [["4c", 1.45], ["4e", 0.0]]}}, "on the N site": {"solution energy, eV": {"against pure N": {"r²SCAN": 6.94, "PBEsol": 7.18, "RPBE": 6.1, "optB86b-vdW": 6.94}}, "agreement": "r²SCAN, PBEsol, RPBE and optB86b-vdW put it from 6.10 to 7.18 eV, a spread of 16% of r²SCAN's value.", "in r²SCAN": {"guest's nearest atoms' distances, Å": {"Ta": [2.42, 2.42, 2.43, 2.43, 2.49, 2.49], "N": [3.1, 3.1, 3.1, 3.1, 3.1, 3.1, 3.1, 3.1]}, "guest's Bader charge, e": -1.47, "guest's Bader volume, Å³": 16.9, "guest's moment, μB": 0.0, "relaxation volume, Å³": 15.6, "those distances in the perfect crystal, Å": {"Ta": [2.19, 2.19, 2.19, 2.19, 2.3, 2.3]}, "guest's distance from the site, Å": 0.0, "largest move of a host atom, Å": 0.23, "strain energy of the fixed cell, eV": 0.19, "atoms around the guest (x y z from it, Å)": "Ta 0.00 2.42 0.00; Ta 2.42 -0.01 0.00; Ta 0.00 -2.43 0.00; Ta -2.43 0.00 0.00; Ta 0.00 0.00 -2.49; Ta 0.00 0.00 2.49; N 0.00 2.20 -2.18; N 0.00 2.20 2.18; N 2.20 0.00 -2.18; N 2.20 0.00 2.18; N -2.21 0.00 -2.18; N -2.21 0.00 2.18; N 0.00 -2.21 -2.18; N 0.00 -2.21 2.18", "each Wyckoff site's energy over the lowest, with the quicker settings, eV": [["2a", 0.0], ["4d", 0.81]]}}, "added, as an interstitial": {"solution energy, eV": {"r²SCAN": 4.83, "PBEsol": 4.52, "RPBE": 4.56, "optB86b-vdW": 4.45}, "agreement": "r²SCAN, PBEsol, RPBE and optB86b-vdW put it from 4.45 to 4.83 eV, a spread of 8% of r²SCAN's value.", "in r²SCAN": {"form": "The guest lies off the sites, 1.99 Å from the nearest.", "guest's nearest atoms' distances, Å": {"Ta": [2.39, 2.39, 2.47, 2.47, 2.47, 2.47], "N": [3.07, 3.07, 3.07, 3.07, 3.07, 3.07, 3.07, 3.07, 3.1, 3.1]}, "guest's Bader charge, e": -1.28, "guest's Bader volume, Å³": 16.4, "guest's moment, μB": 0.0, "relaxation volume, Å³": 16.2, "atoms around the guest (x y z from it, Å)": "Ta 0.01 0.00 2.39; Ta 0.00 0.00 -2.39; Ta -2.47 0.00 0.00; Ta 0.00 2.47 0.00; Ta 0.00 -2.47 0.00; Ta 2.47 0.00 0.00; N -2.20 0.00 2.14; N -2.20 0.00 -2.14; N 0.00 2.20 2.14; N 0.00 2.20 -2.14; N 0.00 -2.20 -2.14; N 0.00 -2.20 2.14; N 2.21 0.00 2.14; N 2.20 0.00 -2.14; N -2.19 2.19 0.00; N -2.19 -2.19 0.00; N 2.20 2.19 0.00; N 2.20 -2.19 0.00", "strain energy of the fixed cell, eV": 0.2}}}, "notes_on_the_results": {"doubts": ["In r²SCAN this ideal crystal would gain by forming vacancies at any chemical potentials, so a real one probably differs from it, and nothing is given for an equilibrium."]}, "run_times": ["r²SCAN relaxation of the perfect supercell, in our DFT code (112 atoms): 73 s on 16 vCPUs (AMD EPYC).", "r²SCAN single points at the full cutoff, on the fine mesh with a search for lower electronic states, and on the coarse mesh, in our DFT code (112 atoms): 1,028 s on 16 vCPUs (AMD EPYC).", "single points in PBEsol, RPBE, optB86b-vdW, in our DFT code (112 atoms): 108 s on 8 vCPUs (AMD EPYC).", "relaxations of a reference crystal or molecule in each functional, in our DFT code, 8 runs (1 to 7 atoms): 5 to 128 s each on 8 vCPUs (AMD EPYC, Intel Xeon).", "a search for single sites' forms with the learned potential PET-MAD-S 1.6, which only proposes structures, 2 runs (112 atoms): 361 to 385 s each on 4 vCPUs (AMD EPYC).", "r²SCAN relaxations of one site, in our DFT code, 2 runs (112 atoms): 367 to 540 s each on 8 vCPUs (Intel Xeon 6975P-C).", "r²SCAN single points at the full cutoff, on the fine mesh with a search for lower electronic states, and on the coarse mesh, in our DFT code, 7 runs (112 to 113 atoms): 43 to 56 s each on one H100.", "single points in PBEsol, RPBE, optB86b-vdW, in our DFT code, 3 runs (112 to 113 atoms): 12 to 36 s each on one H100.", "a search for forms and paths with the learned potential PET-MAD-S 1.6, which only proposes structures, 2 runs (113 atoms): 2,291 to 5,832 s each on 8 vCPUs (AMD EPYC).", "a stretch of the search for the lowest path, which is many r²SCAN relaxations and elastic bands, in our DFT code, 3 runs (113 atoms): 396 to 470 s each on one H100.", "a search for forms and paths with the learned potential PET-OMat-S 1.0, which only proposes structures (113 atoms): 1,272 s on 8 vCPUs (Intel Xeon)."]}